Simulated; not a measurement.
{"reaction": "RuCl4 + H2 → RuH2Cl4", "what": "Oxidative addition in the gas: the metal inserts into the H–H bond of H2.", "about": "One reaction of two uncharged molecules in the gas. The first is a precursor for atomic layer or chemical vapour deposition, a fragment of one or the product of its earlier exchanges, and the other a co-reactant, etchant, by-product or radical that it may meet. Such reactions run where doses overlap, and are only analogues of those on a surface. The reaction was listed by rule, so the same pair may react faster in another way, and its molecules may never have been made. Each is taken as a monomer, though some, such as BH3 and many of Al's, dimerise. Formulas show which atoms are joined, and no multiple bonds.", "method": {"program": "PySCF 2.15.1, in Gaussian basis sets with density fitting. Elements beyond Kr have scalar-relativistic core potentials, and lighter ones no relativity.", "search": "The learned potential OrbMol-v2 searched each molecule's shapes, conformers and spins. It sought the path from random guesses with the bonds half made, and by drawing the free molecules together, and followed each saddle down on both sides. Isomers of one complex are taken to interconvert freely.", "structures": "The lowest few forms of each molecule and the lowest path's saddles were relaxed in ωB97X-D3(BJ), in def2-TZVP with def2-SVP on C and H. So were that path's intermediates, and the reactants' complex and the deepest one where the potential binds them by over 34 kJ/mol, in one whole spin. That functional also gave the harmonic vibrations (by finite differences), the dipoles, the Mayer bond orders and the Hirshfeld charges, whose free atoms are spherical, spin-restricted Hartree–Fock ones.", "energies": "Single points on those structures in def2-TZVPD, with no counterpoise correction. ωB97M-V is the main method, and each molecule has the spin that is lowest in it. Open shells are unrestricted, and so is a singlet saddle, pair's complex or molecule with a partly filled d shell, where ωB97X-D3(BJ) finds that lower. Those states were tested for stability only in that functional, from which the others start. The d⁰ molecules of Cr, Ru and Os were tested too, unless a doubt says otherwise, but are taken as open shells only where all four functionals prefer that by 8 kJ/mol or more, since exact exchange favours it. Other singlet molecules are restricted and untested. r²SCAN has no exact exchange, and usually puts barriers too low. Spin–orbit coupling is left out, but for the levels of free O, OH and halogen atoms, which are from separate first-order PBE0 runs in our DFT code.", "thermal_terms": "Ideal gases at 1 bar, of rigid rotors with unscaled harmonic vibrations, each in one conformer. The entropy of modes under about 100 cm⁻¹ is damped by Grimme's formula. All the methods share these terms.", "rates": "Transition-state theory from the free reactants over each saddle, with Eckart's tunnelling. That is in series with their meeting, as hard spheres 5 Å across, and with the products' parting, by detailed balance with such a meeting (or for a single product, with its falling apart at kT/h). They're forward rates, in the limit of high pressure, with any complex in a steady state. An error of 10 kJ/mol changes one eightfold at 300 °C. The shared entropies' error can be tenfold too, and isn't in the spread."}, "known_errors": ["Against measurements on small molecules, ωB97M-V missed three of our five marks. Its reaction enthalpies are off by 7 kJ/mol on average (8%) in 27 cases with no transition metal, which passed, and by 20 (24%) in 14 with one, which missed. Its 16 rates of abstraction are off threefold on average, which passed. Its 12 other rates are off twentyfold, and their changes between like cases by 106%, which missed. The worst are its only two of transition metals: Ti(NMe2)4 with NH3 is ten million times too slow, for no known reason, and Fe(CO)4 with H2, which changes spin, 20,000 times too fast. Its 20 activation energies are off by 7 kJ/mol (42%), which missed. In that order CCSD(T), which lacks that Ti case, is off by 6%, 16%, elevenfold, eightfold and 21%. Four more cases have no calculated rate. Nearly all the rates are of silanes and germanes, and none is of Mo, W, Ru, Rh or Ir, nor of an exchange between centres, a silylation, an addition to an oxo or a transfer of O.", "In 47 random cases with a rate, most of them small, a separate search from other random starts gave one over ten times higher in 1 (2%), by 300,000 times, and over ten times lower in 2.", "DFT refines only the potential's lowest saddle for a stage, unless that fails. "], "molecules": {"RuCl4": {"spin": "singlet", "other_spins_over_it_kJ_mol": {"quintet": {"ωB97M-V": 25.2, "PW6B95-D3(BJ)": 20.9, "PBE0-D3(BJ)": 6.1, "r²SCAN-D4": -11.8}, "triplet": {"ωB97M-V": 33.0, "PW6B95-D3(BJ)": 28.4, "PBE0-D3(BJ)": 22.0, "r²SCAN-D4": 18.0}}, "charges_e": ["Ru +0.51"], "dipole_D": 0.01, "symmetry_number": 12}, "H2": {"spin": "singlet", "reacting_bonds": ["H–H 0.76 Å, order 1.00"], "dipole_D": 0.0, "symmetry_number": 2}, "RuH2Cl4": {"spin": "singlet", "reacting_bonds": ["Ru–H 1.58 Å, order 0.61"], "charges_e": ["Ru +0.54"], "dipole_D": 1.7, "symmetry_number": 2}}, "the_parted_bond_in_the_product": "H–H 1.05 Å, order 0.34", "reaction_enthalpy_at_298_K_kJ_mol": {"ωB97M-V": 108.1, "PW6B95-D3(BJ)": 97.9, "PBE0-D3(BJ)": 77.1, "r²SCAN-D4": 61.3, "range": "46.8 kJ/mol, 54% of their mean size", "signs": "agree"}, "of_which_zero_point_kJ_mol": 13.2, "reaction_entropy_at_298_K_J_mol_K": -108.4, "ωB97M-V_reaction_free_energy_at_1_bar_kJ_mol": {"100 °C": 148.2, "200 °C": 158.7, "300 °C": 169.0, "400 °C": 179.2}, "paths": [{"whole_spin": "singlet", "tries": 216, "path": "The lowest found. A lower one may exist.", "another_search": "Those tries were in two searches, of which the other found no path.", "stages": [{"saddle_between": "an intermediate with both the old and the new bonds and the product, by descents in DFT", "imaginary_mode_cm-1": "117i", "enthalpy_over_the_free_reactants_at_298_K_kJ_mol": {"ωB97M-V": 114.6, "PW6B95-D3(BJ)": 106.3, "PBE0-D3(BJ)": 89.8, "r²SCAN-D4": 78.7, "range": "35.9 kJ/mol, 37% of their mean size", "signs": "agree"}, "of_which_zero_point_kJ_mol": 14.7, "entropy_at_298_K_J_mol_K": -112.0, "parting": ["H–H 0.91 Å, order 0.48"], "forming": ["Ru–H 1.66 Å, order 0.41", "Ru–H 1.65 Å, order 0.49"], "charge_on_the_first_reactants_atoms_e": -0.15, "spin_on_them": 0.0, "structure_Å": "Ru 0.00 0.00 0.00; Cl 0.31 1.95 -1.03; Cl -0.73 -1.71 1.23; Cl 0.34 -1.25 -1.87; Cl 0.80 0.94 1.89; H -1.33 -0.22 -0.97; H -1.60 0.29 -0.27"}]}], "rates": {"°C": [100, 200, 300, 400], "log10_rate_constant_cm3_per_molecule_and_s": {"ωB97M-V": [-28.3, -24.7, -22.3, -20.6], "PW6B95-D3(BJ)": [-27.1, -23.7, -21.5, -20.0], "PBE0-D3(BJ)": [-24.8, -21.9, -20.0, -18.7], "r²SCAN-D4": [-23.2, -20.7, -19.0, -17.8], "range": [5.1, 4.0, 3.3, 2.8]}, "ωB97M-V_log10_chance_per_collision": [-19.5, -15.9, -13.6, -11.9], "ωB97M-V_limited_at_300_°C_by": "a saddle", "ωB97M-V_tunnelling_factor_at_the_highest_saddle": [1.0, 1.0, 1.0, 1.0]}, "doubts": ["A single product has to lose its energy in collisions, so at a reactor's low pressure the rate can be far lower, or the product may fall apart in another way.", "Some of these results are doubtful; see the notes after them."], "notes_on_the_results": {"doubts": ["RuCl4 is lower as a quintet in r²SCAN-D4 (12 kJ/mol), but every method's values are for the singlet.", "RuH2Cl4 has an imaginary mode, of 321i cm⁻¹, which is counted as real. A lower structure may lie near.", "RuH2Cl4 mixes spins (⟨S²⟩ is 1.01 in ωB97M-V, for 0), so one determinant describes it poorly, and nothing was projected out.", "In ωB97X-D3(BJ) RuH2Cl4 has a singlet form at least 135 kJ/mol lower, in which a new Cl–H bond has formed and a ligand has left the Ru, so it may not last.", "The singlet saddle mixes spins (⟨S²⟩ is 0.86 in ωB97M-V, for 0), so one determinant describes it poorly, and nothing was projected out.", "In DFT the singlet path stops at an intermediate, and the rest of the way wasn't followed, so a higher saddle may have been missed.", "Only one of the two searches found the lowest saddle, and it found no other near it. So this pair's saddles are easily missed, and a far lower one may exist.", "In the product the parted bond is only 0.29 Å longer than it was, so some of it remains, as a bridge or as in a σ complex."]}, "run_times": ["search over shapes, conformers and spins, with the learned potential OrbMol-v2, 3 runs (2 to 7 atoms): 12 to 34 s each on 4 vCPUs (AMD EPYC, Intel Xeon).", "ωB97X-D3(BJ) relaxations and vibrations, and single points in four functionals, in PySCF, 3 runs (5 to 7 atoms): 3,400 to 4,434 s each on 16 vCPUs (AMD EPYC).", "ωB97X-D3(BJ) relaxations and vibrations, and single points in four functionals, in PySCF (2 atoms): 8 s on 4 vCPUs (AMD EPYC).", "search for a reaction's path, with the learned potential OrbMol-v2, 2 runs (7 atoms): 126 to 160 s each on 16 vCPUs (Intel Xeon).", "ωB97X-D3(BJ) saddle search and vibrations, and single points in four functionals, in PySCF (7 atoms): 3,297 s on 8 vCPUs (Intel Xeon).", "search for forms with the ligands in other places, with the learned potential OrbMol-v2 (7 atoms): 54 s on 4 vCPUs (Intel Xeon)."]}